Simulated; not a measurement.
{"formula": "Sr2SnTe4", "space_group": "Ama2", "property": "Bader charges", "method": {"name": "r²SCAN+rVV10, with Bader's analysis of the density", "program": "our DFT code", "known_error": "In our tests on over 100 crystals, our DFT code's and VASP's mean charges of an element differed by 0.01 e in the median, and by about 0.3 e at most, in perchlorates, where our DFT code's match a calculation with all the electrons."}, "notes": ["A Bader charge is not an oxidation state: in a salt it's usually smaller, and in an alloy it also counts how the atoms share the space.", "Our own script averages the atoms' charges, and gives any maximum of the density on a bond between two like atoms of a non-metal or metalloid to those atoms.", "The values leave out spin–orbit coupling.", "The remaining notes are on the crystal's structure and ground state.", "Without spin–orbit coupling, a narrow gap in r²SCAN+rVV10 of a compound of Sb, Te, Hg or Tl can be too wide as well as too narrow.", "With spin–orbit coupling a gap in r²SCAN+rVV10 is usually too narrow, so it needn't be nearer the real one than the gap without."], "values": {"mean_charges_e": {"Sr": 1.5, "Sn": 0.77, "Te": -0.94}, "mean_basin_volumes_Å3": {"Sr": 21.4, "Sn": 23.8, "Te": 47.5}}, "structure": {"cell": {"a": 11.284, "b": 11.349, "c": 8.068}, "sites": [["Sr", "4a", 0, 0, 0], ["Sr", "4b", 0.25, 0.2034, 0.4517], ["Sn", "4b", 0.25, 0.2764, 0.9721], ["Te", "4b", 0.25, 0.0628, 0.8021], ["Te", "4b", 0.25, 0.4452, 0.7276], ["Te", "8c", 0.0482, 0.2786, 0.1645]], "relaxed_in": "r²SCAN+rVV10", "starting_structure": "a guess, made by putting other elements into another crystal's structure, and relaxing or resizing it with learned potentials"}, "ground_state": {"method": "r²SCAN+rVV10", "program": "our DFT code", "energy_above_hull_meV_per_atom": 48, "magnetic_order": "none"}, "run_times": {"this_property": ["Our DFT code, r²SCAN+rVV10 single point with Bader charges (14 atoms, 96 k-points): 29 s on 16 vCPUs (AMD EPYC)."]}}